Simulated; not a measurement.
{"property": "how strain changes a point defect's energies", "host": "α-quartz", "formula": "SiO2", "defect": "Sn on a site of Si paired with Zr on a site of Si", "symbol": "Sn_Si–Zr_Si", "method": "Plane-wave PAW DFT, in a supercell of 144 sites with one k-point away from Γ, Gaussian smearing of 0.01 eV and no symmetry, at 0 K and without vibrations, dispersion or spin–orbit coupling. Each charge starts from its own lowest site, structure and spin, which a search of many sites, rebonded shapes and random moves had found in r²SCAN and HSE06, without strain and with an older build. HSE06 relaxed the atoms to 0.005 eV/Å without strain, and to 0.01 at each strain of the series. DD-r²SCAN and r²SCAN each moved the atoms again, without strain. Each method has its own lattice and elastic constants, and its cutoff's middle is 510 eV in HSE06, 570 eV in DD-r²SCAN and 570 eV in r²SCAN. DD-r²SCAN is a dielectric-dependent global hybrid on r²SCAN, whose 41.7% of exact exchange is the inverse of r²SCAN's optical permittivity. G₀W₀ gives only the slope of the host's gap, on r²SCAN's orbitals and lattice and among 4×4×2 k-points, and warned that its gap or screening isn't converged. Each relaxed cell was searched for lower electronic states, with an open shell's net spin held. A strained one starts from the unstrained structure and magnetic order, so another form may come lower under strain. Dipoles come from the stress less the perfect supercell's, averaged over the defect's own symmetry. Charged formation energies have Kumagai and Oba's correction, with r²SCAN's static permittivity and its slope in the strain. Their dipoles take the band edge's own slope, in place of the program's estimated offset.", "known_error": "Against measurements, and as a share of their mean size, HSE06 missed the volumes of 12 dopants in Si, Ge, GaAs and diamond by 20% on average, the pressure shifts of 16 levels in Si, Ge, GaAs and InP by 19%, and the traceless dipoles of 6 defects in Si and diamond by 26%, with every clear sign right. Most of those levels' shifts are largely the band's own. No other host was checked, and so no oxide or nitride.", "definitions": "Strain and stress are positive in tension. The conventional cell's a lies along x and its b in the plane of x and y, and tensors are listed as xx, yy, zz, yz, xz and xy. The elastic dipole is minus the formation energy's slope in the strain, with the atoms' chemical potentials fixed. The relaxation volume is that energy's slope in the pressure, where 1 Å³ is 6.24 meV/GPa. It's the crystal's change of volume at a fixed number of sites. An atom's listed neighbours are only its nearest, and may leave out bonds that are over about a tenth longer. A charged defect's values depend on where its electrons go, and have the Fermi level tied to the valence band's top unless they name the conduction band. Where a strain splits either edge, dipoles and slopes take its mean, while the series takes the highest valence state and the lowest conduction one. Under biaxial strain the crystal is a film on the named plane with a free face, and under uniaxial stress a bar along the named direction with free sides, both by linear elasticity. Slopes are for the printed orientation under each equivalent plane or direction. The series takes at each sign the one that lowers the energy most, as if the defect could turn. Each charge is oriented and turned by itself, so the difference of two charges' printed slopes needn't be a level's. The values hold only for the printed form and its copies under the host's symmetry. Any form on an unlike site or along an unlike bond wasn't strained, though it can lie close in energy and have slopes of the other sign.", "notes": ["In this host relaxation volumes, and the slopes that follow from them, can depend on the supercell's size. In r²SCAN a larger supercell changed 5 of 14 tested states' relaxation volumes in this host by 12 to 26%.", "A charged state's volume from the pressure series' energies is rough in this host. A level that involves a strongly relaxed state can depend on the cell. ", "At the charge 0: In the search this pair lay above its separated parts at every Fermi level, so it isn't bound, and would last only while they can't move.", "By the search it can also take the charge -1, at which it wasn't strained.", "All the methods share a supercell and k-point that needn't have the host's symmetry. Where an unpaired electron has nearly equal orbitals to choose from, that can pick one or turn the dipole."], "host_crystal": {"space_group": "P3_221", "a_b_c_Å": {"HSE06": [4.982, 4.982, 5.467], "DD-r²SCAN": [4.904, 4.904, 5.392], "r²SCAN": [4.919, 4.919, 5.416]}, "volume_per_atom_Å3": {"HSE06": 13.06, "DD-r²SCAN": 12.48, "r²SCAN": 12.61}, "bulk_modulus_GPa": {"HSE06": 32, "DD-r²SCAN": 36, "r²SCAN": 38}, "elastic_constants_in_HSE06_GPa": {"C11": 87, "C12": -3, "C13": 7, "C14": 20, "C24": -20, "C33": 94, "C44": 55, "C56": 20, "C66": 45}, "band_gap_eV": {"HSE06": 7.7, "DD-r²SCAN": 10.63, "r²SCAN": 6.61}, "gap_under_pressure_meV_per_GPa": {"HSE06": 105.0, "DD-r²SCAN": 129.0, "r²SCAN": 93.1, "G₀W₀": 77.2}, "dipole_to_add_per_unit_charge_for_the_conduction_band_in_HSE06_eV": [3.5, 3.5, 3.0, 0.0, 0.0, 0.0]}, "states": [{"charge": 1, "net_spin_μB": 1, "structure_in_HSE06": {"point_group_within_0.04_Å": "1", "in_words": "One Zr lies between the sites, with 3 O at 1.89 to 1.93 Å and 2 O at 2.35 to 2.37 Å. One Sn has 4 O at 1.90 to 2.01 Å, and lies 0.24 Å from a site of Si, which in the perfect crystal has 4 neighbours at a mean 1.61 Å. A site of Si, which in the perfect crystal has 4 neighbours at a mean 1.61 Å, is empty, with 1 O at 1.19 Å, 2 O at 1.89 to 1.94 Å and 1 O at 2.12 Å from its middle. The host's other largest moves are O by 0.62 Å, O by 0.50 Å, O by 0.49 Å and O by 0.48 Å. The largest moments, in μB, are 0.89 on O.", "nearest_atoms_Å": ["Sn -1.79 0.46 -1.38", "Zr 1.29 -0.47 1.01", "O 0.01 0.74 -0.54", "O 2.37 -0.28 -0.54", "O -3.01 -0.10 -0.03", "O 0.92 1.21 1.87", "O -2.32 2.11 -2.18", "O -1.84 -0.85 -2.76", "O -0.32 -1.52 0.92", "O 2.98 -0.64 2.66"]}, "Bader_charges_and_volumes_in_HSE06": "Zr +2.72 e and 11.6 Å³; Sn +2.60 e and 12.9 Å³; the perfect host's O -1.68 e and 18.2 Å³; the perfect host's Si +3.35 e and 2.7 Å³", "elastic_dipole_eV": {"HSE06": [4.2, 0.5, 2.2, 1.2, -7.9, 1.8], "DD-r²SCAN": [6.8, 0.4, 2.8, 1.8, -6.9, 1.2], "r²SCAN": [6.0, 1.1, 3.1, 1.5, -7.4, 1.6]}, "relaxation_volume_Å3": {"HSE06": 11.7, "DD-r²SCAN": 15.0, "r²SCAN": 14.4}, "relaxation_volume_with_the_Fermi_level_at_the_conduction_band_Å3": {"HSE06": 28.5, "DD-r²SCAN": 35.7, "r²SCAN": 29.3}, "slopes_of_the_formation_energy": {"meV_per_%_of_biaxial_strain": {"(0 0 1)": {"HSE06": -44, "DD-r²SCAN": -68, "r²SCAN": -63}}, "meV_per_%_of_strain_under_uniaxial_stress": {"[1 0 0]": {"HSE06": -36, "DD-r²SCAN": -59, "r²SCAN": -50}, "[1 1 0]": {"HSE06": -55, "DD-r²SCAN": -51, "r²SCAN": -54}, "[0 1 0]": {"HSE06": 28, "DD-r²SCAN": 23, "r²SCAN": 24}}}}, {"charge": 0, "net_spin_μB": 0, "structure_in_HSE06": {"point_group_within_0.1_Å": "1", "in_words": "One Zr has 4 O at 1.91 to 1.94 Å, and lies 0.35 Å from a site of Si, which in the perfect crystal has 4 neighbours at a mean 1.61 Å. One Sn has 4 O at 1.90 to 1.91 Å, and lies 0.19 Å from a site of Si, which in the perfect crystal has 4 neighbours at a mean 1.61 Å. The host's other largest moves are O by 0.61 Å, O by 0.50 Å, O by 0.47 Å and O by 0.45 Å.", "nearest_atoms_Å": ["Zr 1.37 -0.29 1.03", "Sn -1.37 0.23 -1.03", "O -1.88 1.95 -1.66", "O 0.41 0.48 -0.42", "O -1.39 -1.15 -2.36", "O -2.47 -0.40 0.41", "O 3.11 -0.53 0.23", "O 1.34 1.05 2.41", "O 0.34 -1.85 1.54"]}, "Bader_charges_and_volumes_in_HSE06": "Zr +2.69 e and 12.2 Å³; Sn +2.60 e and 12.5 Å³", "elastic_dipole_eV": {"HSE06": [10.3, 4.7, 6.2, 0.1, -3.6, 0.8], "DD-r²SCAN": [11.6, 5.1, 7.3, 0.3, -4.3, 0.9], "r²SCAN": [11.3, 5.4, 7.9, 0.2, -4.1, 0.9]}, "relaxation_volume_Å3": {"HSE06": 35.8, "DD-r²SCAN": 35.7, "r²SCAN": 34.7}, "slopes_of_the_formation_energy": {"meV_per_%_of_biaxial_strain": {"(0 0 1)": {"HSE06": -141, "DD-r²SCAN": -155, "r²SCAN": -149}}, "meV_per_%_of_strain_under_uniaxial_stress": {"[1 0 0]": {"HSE06": -97, "DD-r²SCAN": -102, "r²SCAN": -96}, "[1 1 0]": {"HSE06": -72, "DD-r²SCAN": -72, "r²SCAN": -68}, "[0 1 0]": {"HSE06": -34, "DD-r²SCAN": -24, "r²SCAN": -23}}}}], "levels": [{"transition": "(+1/0)", "notes": ["In r²SCAN it lies outside the gap."], "above_the_valence_band_eV": {"HSE06": 0.39, "DD-r²SCAN": 2.4, "r²SCAN": -0.2}, "growth_of_its_distance_from_the_valence_band_meV_per_GPa": {"HSE06": 150, "DD-r²SCAN": 129, "r²SCAN": 127}, "growth_of_its_distance_from_the_conduction_band_meV_per_GPa": {"HSE06": -45, "DD-r²SCAN": 0, "r²SCAN": -33}}], "agreement_of_the_methods": "Each of the defect's volumes and slopes has 3 methods. Of the 13 that aren't close to zero, they agree on every sign, and their range is a median 19% of the largest size. They agree on the order of the charges' volumes.", "series_in_HSE06": {"hydrostatic_pressure": {"volume_change_%": [-1.5, 0.0, 1.5], "pressure_GPa": [0.52, 0.0, -0.45], "band_gap_eV": [7.754, 7.702, 7.649], "charge_+1": {"change_in_formation_energy_meV": [41, 0, -26], "the_same_at_the_conduction_band_meV": [93, 0, -80], "mean_distance_from_Zr_to_its_3_nearest_O_Å": [1.917, 1.917, 1.916], "mean_distance_from_Sn_to_its_4_nearest_O_Å": [1.931, 1.931, 1.931]}, "charge_0": {"change_in_formation_energy_meV": [111, 0, -102], "mean_distance_from_Zr_to_its_4_nearest_O_Å": [1.926, 1.927, 1.927], "mean_distance_from_Sn_to_its_4_nearest_O_Å": [1.907, 1.908, 1.908]}, "(+1/0)_above_the_valence_band_eV": [0.464, 0.394, 0.319]}, "biaxial_strain_on_(0 0 1)": {"strain_%": [-2.0, -1.0, 0.0, 1.0, 2.0], "stress_GPa": [-1.82, -0.88, 0.0, 0.78, 1.53], "volume_change_per_unit_strain": 1.85, "band_gap_eV": [7.834, 7.768, 7.702, 7.633, 7.55], "rise_of_the_valence_top_beyond_its_mean_slope_meV": [-1, -1, 0, 4, 21], "charge_+1": {"change_in_formation_energy_meV": [106, 49, 0, -34, -34], "the_same_at_the_conduction_band_meV": [238, 115, 0, -103, -186], "mean_distance_from_Zr_to_its_3_nearest_O_Å": [1.916, 1.916, 1.917, 1.917, 1.917], "mean_distance_from_Sn_to_its_4_nearest_O_Å": [1.93, 1.931, 1.931, 1.931, 1.931]}, "charge_0": {"change_in_formation_energy_meV": [290, 143, 0, -138, -268], "mean_distance_from_Zr_to_its_4_nearest_O_Å": [1.925, 1.926, 1.927, 1.927, 1.928], "mean_distance_from_Sn_to_its_4_nearest_O_Å": [1.906, 1.907, 1.908, 1.908, 1.909]}, "(+1/0)_above_the_valence_band_eV": [0.578, 0.488, 0.394, 0.291, 0.161]}, "uniaxial_stress_along_[1 0 0]_unless_another_is_named": {"strain_%": [-1.0, 0.0, 1.0], "stress_GPa": [-0.8, 0.0, 0.8], "volume_change_per_unit_strain": 0.89, "band_gap_eV": [7.733, 7.702, 7.657], "rise_of_the_valence_top_beyond_its_mean_slope_meV": [0, 0, 13], "charge_+1": {"direction": ["[0 1 0]", null, "[1 1 0]"], "change_in_formation_energy_meV": [-29, 0, -41], "the_same_at_the_conduction_band_meV": [2, 0, -86], "mean_distance_from_Zr_to_its_3_nearest_O_Å": [1.917, 1.917, 1.917], "mean_distance_from_Sn_to_its_4_nearest_O_Å": [1.93, 1.931, 1.93]}, "charge_0": {"direction": ["[0 1 0]", null, "[1 0 0]"], "change_in_formation_energy_meV": [32, 0, -100], "mean_distance_from_Zr_to_its_4_nearest_O_Å": [1.927, 1.927, 1.927], "mean_distance_from_Sn_to_its_4_nearest_O_Å": [1.907, 1.908, 1.908]}, "(+1/0)_above_the_valence_band_eV": [0.455, 0.394, 0.336]}}, "run_times": ["HSE06 relaxation and search for lower states of the perfect supercell, in the DFT code (144 atoms): 24 s on one H200.", "HSE06 relaxation and search for lower states, in the DFT code, 2 runs (144 atoms): 25 to 33 s each on one H100.", "HSE06 relaxations and searches for lower states under strain of the perfect supercell, in the DFT code, 2 runs (144 atoms): 36 to 37 s each on one H100.", "HSE06 relaxations and searches for lower states under strain of the perfect supercell, in the DFT code, 3 runs (144 atoms): 38 to 68 s each on one H200.", "HSE06 relaxations and searches for lower states under strain, in the DFT code, 2 runs (144 atoms): 184 to 254 s each on one H100.", "DD-r²SCAN relaxation and search for lower states of the perfect supercell, in the DFT code (144 atoms): 47 s on one H200.", "DD-r²SCAN relaxation and search for lower states, in the DFT code, 2 runs (144 atoms): 39 to 65 s each on one H100.", "r²SCAN relaxation and search for lower states of the perfect supercell, in the DFT code (144 atoms): 97 s on 8 vCPUs (AMD EPYC).", "r²SCAN relaxation and search for lower states, in the DFT code, 2 runs (144 atoms): 241 to 277 s each on 8 vCPUs (AMD EPYC 9755)."]}